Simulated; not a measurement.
{"material": "Fm-3m Rh(100) on P6₃mc ZnO(11-20)", "family": "metals on semiconductors and insulators", "design": {"substrate": "ZnO", "film": "Rh", "fit": 1}, "method": "One abrupt interface between two stoichiometric slabs in vacuum, at 0 K, with the film strained to the substrate. Indices are on the axes of each space group's standard setting. Each crystal was relaxed beforehand in r²SCAN+rVV10 in VASP. The learned potential PET-MAD ranked its faces and endings, and with D3 chose the arrangement, and but for magnetic metals and some other magnets set the film's thinning and inner displacements and each slab's far face, which DFT holds as they are. r²SCAN+rVV10 in our DFT code (PAW, 480 eV, dipole correction) relaxed up to 6 Å on each side of the interface, and the same atoms of each slab alone, for up to three pairs of endings. The values are those of the pair with the highest work of separation less the cost of its two cuts, which is the potential's less what the bare slabs gain in DFT. Band edges are those of the unstrained bulk crystals in HSE06, plus any spin–orbit shift from r²SCAN in VASP, lined up by the atoms' potentials in each slab's middle, and followed to the interface along any field there.", "check_against_measurements": {"summary": "The barriers were compared with published measurements on 249 pairs, whatever face was measured and with a pair's two barriers related by its measured gap, and were 0.45 eV off for electrons and 0.53 for holes (root mean square), with the largest misses on wide gaps. Their differences between two substrates under one metal beat predicting none, though for electrons only narrowly without the gaps of over 5 eV, but those between two metals on one substrate didn't: they were 0.44 eV off against 0.38, though 70% of those measured at 0.2 eV or more had the right sign. The works were compared with those of 62 pairs, mostly from liquid drops on ceramics or glass and then raised by 28% (the median by which the solid metals' calculated surface energies exceed their liquids' measured surface tensions), and were 0.76 J/m² too high on average, most of all on nitrides, SiC and diamond, and their differences were worse than predicting none (1.04 against 0.54 J/m²). The dipole is unchecked. Where two metals' barriers were calculated to differ by 0.65 eV or more, the measured difference was typically a third of that, so a ranking of metals is the calculation's, and may not hold in real contacts. The 25 electron barriers that were calculated at 0.6 eV or less, with 1.5 eV or more for holes, were 0.5 eV too low on average. About a fifth of the library was added after this comparison: most of its magnets, ordered alloys and semimetals, every crystal of over 24 atoms, and those with Pr, Nd or a noble gas. Eleven electron barriers with those metals, seven of them Cr's, were then 0.77 eV off, or 0.43 without Cr on BN, which was 2.2 eV too low. Three more were stopped unfinished.", "properties": {"electron barrier": {"bar": "missed, with an error in a change of substrate of 0.63 eV, against a bar of 0.40 and 1.31 for predicting no change", "least_change_taken_as_resolved": "0.65 eV"}, "hole barrier": {"bar": "missed, with an error in a change of substrate of 0.80 eV, against a bar of 0.40 and 1.71 for predicting no change", "least_change_taken_as_resolved": "0.8 eV"}}, "failed": {"a barrier's change between two metals on one substrate": "an error of 0.44 eV, against a bar of 0.40 and 0.38 for predicting no change", "work of separation": "an error in a change of 1.04 J/m², against a bar of 0.45 and 0.54 for predicting no change"}}, "known_limit": "Against measurements of liquid metals on crystals with a gap, this method's works of separation did worse than predicting no change. They are those of ideal, clean faces, and can be many times the measured ones, above all on diamond, SiC and nitrides.", "warnings": ["Nothing tests how far the two crystals would react in time, or whether this interface could be grown. Other faces, endings or oxygen contents can give very different values."], "caution": "Some of these results are doubtful; see the notes after them.", "substrate": {"formula": "ZnO", "space_group": "P6_3mc", "lattice_lengths_A": [3.232, 3.232, 5.202], "face": "(11-20)", "cells_in_the_ending": 1, "outer_planes_before_relaxing": "Zn₂O₂, Zn₂O₂ at 1.6 Å", "on_the_relaxed_bare_face": "each element's outermost atom lies at a depth of 0.0 Å for O and 0.2 Å for Zn", "hse06_gap_eV": 2.52, "r2scan_rvv10_gap_without_spin_orbit_coupling_eV": 1.19, "spin_orbit_coupling_included": true, "bare_ionisation_energy_eV": 7.15, "bare_electron_affinity_eV": 4.62}, "film": {"formula": "Rh", "space_group": "Fm-3m", "lattice_lengths_A": [3.795, 3.795, 3.795], "face": "(100)", "cells_in_the_ending": 1, "outer_planes_before_relaxing": "Rh, Rh at 1.9 Å", "note": "The lattice lengths are the unstrained crystal's, and the bare levels the strained film's.", "bare_work_function_eV": 5.2}, "fit": "4 cells of Rh(100) on 1 of ZnO(11-20), with [01-1] along [0001], in 29.1 Å² and 84 atoms; the film is strained by +4.3% and −3.1% in the plane and −0.6% along its normal", "values": {"electron_barrier_eV": 0.2, "hole_barrier_eV": 2.32, "work_of_separation_J_per_m2": 2.0, "shortest_distance_across_A": 2.13, "interface_dipole_eV": 0.38}, "standard_errors": {"electron_barrier_eV": 0.2, "hole_barrier_eV": 0.2, "interface_dipole_eV": 0.2}, "definitions": {"electron_barrier_eV": "The substrate's conduction edge less the Fermi level.", "hole_barrier_eV": "The Fermi level less the substrate's valence edge.", "work_of_separation_J_per_m2": "The energy to part the interface into two relaxed slabs, with the film still strained.", "shortest_distance_across_A": "The shortest distance between an atom of the substrate and one of the film.", "interface_dipole_eV": "How far joining raises the film's levels against the substrate's, from where a common vacuum level puts them.", "standard_errors": "Rough allowances for tied endings, a field in a slab, charge in r²SCAN's bands or a semimetal's gap on the k-mesh. They aren't statistical, and leave out the method's own error."}, "search": ["the learned potential PET-MAD, with D3's dispersion, relaxed 32 placings, and has a work of separation of 1.99 J/m² for this one", "ZnO ends, before relaxing and in one cell of its face, in Zn₂O₂, Zn₂O₂ at 1.6 Å"], "other_endings": [], "bonding": "shortest distance across 2.13 Å (Rh–O, the film's atom first); contacts within 1.17 times their covalent radii and 0.7 Å of both atoms' shortest: Rh–O 6.9 per nm² at 2.13 Å, Rh–Zn 13.7 per nm² at 2.50–2.71 Å", "structure": {"cell_A": [[5.202, 0.0, 0.0], [0.0, 5.598, 0.0], [0.0, 0.0, 48.0]], "symbols": "Zn Zn O O Zn Zn O O Zn Zn O O Zn Zn O O Zn Zn O O Zn Zn O O Zn Zn O O Zn Zn O O Zn Zn O O Zn Zn O O Zn Zn O O Zn Zn O O Zn Zn O O Zn Zn O O Rh Rh Rh Rh Rh Rh Rh Rh Rh Rh Rh Rh Rh Rh Rh Rh Rh Rh Rh Rh Rh Rh Rh Rh Rh Rh Rh Rh", "substrate_atoms": 56, "positions_from_the_learned_potential_A": [[5.06, 0.71, 7.13], [2.47, 4.9, 7.13], [3.24, 0.98, 6.89], [0.64, 4.63, 6.89], [5.2, 3.69, 8.46], [2.6, 1.91, 8.46], [3.23, 3.76, 8.51], [0.63, 1.84, 8.51], [5.19, 0.92, 10.14], [2.59, 4.68, 10.14], [3.22, 0.95, 10.1], [0.62, 4.65, 10.11], [0.0, 3.73, 11.73], [2.6, 1.87, 11.73], [3.23, 3.73, 11.73], [0.63, 1.87, 11.73], [0.0, 0.93, 13.34], [2.6, 4.66, 13.34], [3.23, 0.93, 13.34], [0.63, 4.66, 13.34], [0.0, 3.73, 14.96], [2.6, 1.87, 14.96], [3.23, 3.73, 14.96], [0.63, 1.87, 14.96], [0.0, 0.93, 16.58], [2.6, 4.66, 16.58], [3.23, 0.93, 16.58], [0.63, 4.66, 16.58], [0.0, 3.73, 18.19], [2.6, 1.87, 18.19], [3.23, 3.73, 18.19], [0.63, 1.87, 18.19], [0.0, 0.93, 19.81], [2.6, 4.66, 19.81], [3.23, 0.93, 19.81], [0.63, 4.66, 19.81], [0.0, 3.73, 21.42], [2.6, 1.87, 21.42], [3.23, 3.73, 21.42], [0.63, 1.87, 21.42], [0.0, 0.93, 23.02], [2.6, 4.67, 23.02], [3.23, 0.93, 23.04], [0.63, 4.66, 23.04], [5.19, 3.71, 24.62], [2.59, 1.89, 24.62], [3.22, 3.74, 24.66], [0.62, 1.85, 24.66], [5.2, 0.89, 26.26], [2.6, 4.7, 26.25], [3.24, 0.95, 26.23], [0.64, 4.64, 26.23], [0.03, 3.7, 27.8], [2.63, 1.9, 27.8], [3.26, 3.76, 27.83], [0.66, 1.84, 27.83], [0.92, 4.2, 41.11], [4.82, 0.0, 39.32], [3.52, 1.4, 37.44], [4.82, 0.0, 35.56], [3.53, 1.38, 33.67], [4.82, 5.56, 31.78], [3.53, 1.41, 30.06], [3.53, 4.2, 41.11], [2.22, 0.0, 39.32], [0.92, 1.4, 37.44], [2.22, 0.0, 35.56], [0.92, 1.42, 33.68], [2.21, 0.04, 31.79], [0.91, 1.35, 29.87], [0.92, 1.4, 41.11], [4.82, 2.8, 39.32], [3.52, 4.2, 37.44], [4.82, 2.8, 35.56], [3.52, 4.18, 33.68], [4.82, 2.8, 31.8], [3.51, 4.25, 29.87], [3.53, 1.4, 41.11], [2.22, 2.8, 39.32], [0.92, 4.2, 37.44], [2.22, 2.8, 35.56], [0.93, 4.22, 33.67], [2.22, 2.79, 31.8], [0.93, 4.19, 30.06]], "relaxed_positions_A": [[5.06, 0.71, 7.13], [2.47, 4.9, 7.13], [3.24, 0.98, 6.89], [0.64, 4.63, 6.89], [5.2, 3.69, 8.46], [2.6, 1.91, 8.46], [3.23, 3.76, 8.51], [0.63, 1.84, 8.51], [5.19, 0.92, 10.14], [2.59, 4.68, 10.14], [3.22, 0.95, 10.1], [0.62, 4.65, 10.11], [0.0, 3.73, 11.73], [2.6, 1.87, 11.73], [3.23, 3.73, 11.73], [0.63, 1.87, 11.73], [0.0, 0.93, 13.34], [2.6, 4.66, 13.34], [3.23, 0.93, 13.34], [0.63, 4.66, 13.34], [0.0, 3.73, 14.96], [2.6, 1.87, 14.96], [3.23, 3.73, 14.96], [0.63, 1.87, 14.96], [0.0, 0.93, 16.58], [2.6, 4.66, 16.58], [3.23, 0.93, 16.58], [0.63, 4.66, 16.58], [0.0, 3.73, 18.19], [2.6, 1.87, 18.19], [3.23, 3.73, 18.19], [0.63, 1.87, 18.19], [0.0, 0.93, 19.81], [2.6, 4.66, 19.81], [3.23, 0.93, 19.81], [0.63, 4.66, 19.81], [0.0, 3.73, 21.42], [2.6, 1.87, 21.42], [3.23, 3.73, 21.42], [0.63, 1.87, 21.42], [-0.0, 0.93, 23.03], [2.6, 4.67, 23.03], [3.23, 0.93, 23.03], [0.63, 4.66, 23.03], [5.19, 3.71, 24.63], [2.59, 1.89, 24.63], [3.22, 3.74, 24.65], [0.62, 1.85, 24.65], [5.2, 0.89, 26.27], [2.6, 4.7, 26.27], [3.24, 0.95, 26.23], [0.64, 4.65, 26.23], [0.03, 3.72, 27.82], [2.63, 1.88, 27.82], [3.27, 3.75, 27.82], [0.67, 1.85, 27.82], [0.96, 4.2, 41.14], [4.86, -0.0, 39.34], [3.56, 1.4, 37.46], [4.86, 0.0, 35.58], [3.56, 1.39, 33.7], [4.85, 5.57, 31.81], [3.57, 1.37, 30.09], [3.56, 4.2, 41.14], [2.26, -0.0, 39.34], [0.96, 1.4, 37.46], [2.26, 0.0, 35.58], [0.95, 1.41, 33.7], [2.25, 0.03, 31.81], [0.94, 1.4, 29.88], [0.96, 1.4, 41.14], [4.86, 2.8, 39.34], [3.56, 4.2, 37.46], [4.86, 2.8, 35.58], [3.55, 4.18, 33.7], [4.85, 2.81, 31.82], [3.54, 4.2, 29.88], [3.56, 1.4, 41.14], [2.26, 2.8, 39.34], [0.96, 4.2, 37.46], [2.26, 2.8, 35.58], [0.96, 4.21, 33.7], [2.25, 2.79, 31.82], [0.96, 4.23, 30.09]], "largest_force_eV_per_A": 0.019}, "notes_on_the_results": {"warnings": ["The Fermi level has reached r²SCAN's own conduction band, whose carriers hold it back, so the barriers are less sure. The edges are read just behind the relaxed atoms."]}, "run_times": ["structure search with the learned potential PET-MAD and D3 (84 atoms): 190 s on 16 vCPUs (AMD EPYC).", "r²SCAN+rVV10 potentials and edges of a bulk crystal in our DFT code (4 atoms): 4 s on 16 vCPUs (AMD EPYC).", "HSE06 band edges of a bulk crystal in our DFT code (4 atoms): 13 s on 16 vCPUs (Intel Xeon).", "r²SCAN+rVV10 relaxation of a slab in our DFT code, 3 runs (28 to 84 atoms): 22 to 347 s each on 16 vCPUs (AMD EPYC).", "r²SCAN+rVV10 single point of a slab in our DFT code, 3 runs (28 to 84 atoms): 14 to 136 s each on 16 vCPUs (AMD EPYC)."]}